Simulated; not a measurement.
{"material": "I4/mmm SnF₄(001) on P-4m2 Ga₂AsP(001) [zincblende (100)]", "family": "junctions of semiconductors and insulators", "design": {"substrate": "Ga2AsP", "film": "SnF4", "fit": 1}, "method": "One abrupt interface between two stoichiometric slabs in vacuum, at 0 K, with the film strained to the substrate. Indices are on the axes of each space group's standard setting. Each crystal was relaxed beforehand in r²SCAN+rVV10 in VASP. The learned potential PET-MAD ranked its faces and endings, and with D3 chose the arrangement, and but for magnetic metals and some other magnets set the film's thinning and inner displacements and each slab's far face, which DFT holds as they are. r²SCAN+rVV10 in our DFT code (PAW, 480 eV, dipole correction) relaxed up to 6 Å on each side of the interface, and the same atoms of each slab alone, for up to three pairs of endings. The values are those of the pair with the highest work of separation less the cost of its two cuts, which is the potential's less what the bare slabs gain in DFT. Band edges are those of the unstrained bulk crystals in HSE06, plus any spin–orbit shift from r²SCAN in VASP, lined up by the atoms' potentials in each slab's middle, and followed to the interface along any field there.", "check_against_measurements": {"summary": "The valence offsets were compared with published measurements on 103 pairs, whatever face was measured, and the conduction offsets on 40, many of them derived from measured gaps. They were 0.91 and 0.93 eV off (root mean square). Half of the valence offsets were within 0.38 eV, but 19 missed by over 1 eV, and the worst by 3.9 eV. Sorted afterwards, those with a face that is said to be made neutral by a partly filled plane, or with a warning of a field, did no better than predicting no change, and those with a gap of over 6 eV were about 1.2 eV off. The work and the dipole are unchecked. About a fifth of the library was added after this comparison: most of its magnets, ordered alloys and semimetals, every crystal of over 24 atoms, and those with Pr, Nd or a noble gas.", "properties": {"valence offset": {"bar": "missed, with a mean error in a change of 0.92 eV, against a bar of 0.35 and 1.76 for predicting no change", "least_change_taken_as_resolved": "0.95 eV"}, "conduction offset": {"bar": "missed, with a mean error in a change of 0.70 eV, against a bar of 0.35 and 1.42 for predicting no change", "least_change_taken_as_resolved": "0.95 eV"}}}, "warnings": ["Under this face, Ga₂AsP's ordered cell has planes with unlike shares of As and P, where a random alloy's are alike. So its bare levels and the values belong to this ordering and ending, and needn't be the alloy's.", "Ga₂AsP is a small ordered cell, which stands for a crystal whose mixed atoms are usually disordered. Its gap and band edges may differ from a random one's by a few tenths of an eV.", "Nothing tests how far the two crystals would react in time, or whether this interface could be grown. Other faces, endings or oxygen contents can give very different values."], "caution": "Some of these results are doubtful; see the notes after them.", "substrate": {"formula": "Ga2AsP", "space_group": "P-4m2", "lattice_lengths_A": [3.912, 3.912, 5.561], "face": "(001)", "cells_in_the_ending": 2, "outer_planes_before_relaxing": "Ga, As₂ at 1.4 Å, Ga₂ at 2.9 Å", "on_the_relaxed_bare_face": "each element's outermost atom lies at a depth of 0.0 Å for Ga, 0.2 Å for As and 3.1 Å for P", "hse06_gap_eV": 1.76, "r2scan_rvv10_gap_without_spin_orbit_coupling_eV": 1.45, "spin_orbit_coupling_included": true, "bare_ionisation_energy_eV": 4.93, "bare_electron_affinity_eV": 3.17}, "film": {"formula": "SnF4", "space_group": "I4/mmm", "lattice_lengths_A": [4.065, 4.065, 7.606], "face": "(001)", "cells_in_the_ending": 1, "outer_planes_before_relaxing": "F, SnF₂ at 1.9 Å", "on_the_relaxed_bare_face": "each element's outermost atom lies at a depth of 0.0 Å for F and 1.9 Å for Sn", "note": "The lattice lengths are the unstrained crystal's, and the bare levels the strained film's.", "hse06_gap_eV": 5.54, "r2scan_rvv10_gap_without_spin_orbit_coupling_eV": 4.07, "spin_orbit_coupling_included": true, "bare_ionisation_energy_eV": 12.78, "bare_electron_affinity_eV": 7.23}, "fit": "2 cells of SnF₄(001) on 2 of Ga₂AsP(001), with [1-10] along [110], in 30.6 Å² and 82 atoms; the film is strained by −3.8% and −3.8% in the plane and +0.4% along its normal", "values": {"valence_offset_eV": -6.07, "conduction_offset_eV": -2.29, "work_of_separation_J_per_m2": 0.57, "shortest_distance_across_A": 2.08, "interface_dipole_eV": 1.77, "alignment": "a broken gap (type III), with the lower conduction edge in SnF₄ and the higher valence edge in Ga₂AsP"}, "standard_errors": {"valence_offset_eV": 0.21, "conduction_offset_eV": 0.21, "interface_dipole_eV": 0.2, "shortest_distance_across_A": 0.01}, "definitions": {"valence_offset_eV": "The film's valence edge less the substrate's.", "conduction_offset_eV": "The film's conduction edge less the substrate's.", "work_of_separation_J_per_m2": "The energy to part the interface into two relaxed slabs, with the film still strained.", "shortest_distance_across_A": "The shortest distance between an atom of the substrate and one of the film.", "interface_dipole_eV": "How far joining raises the film's levels against the substrate's, from where a common vacuum level puts them.", "standard_errors": "Rough allowances for tied endings, a field in a slab, charge in r²SCAN's bands or a semimetal's gap on the k-mesh. They aren't statistical, and leave out the method's own error."}, "search": ["the learned potential PET-MAD, with D3's dispersion, relaxed 32 placings of 2 pairs of endings, and has a work of separation of 0.70 J/m² for this one", "Ga₂AsP(001) is made neutral by a partly filled outer plane, and ends, before relaxing and in 2 cells of its face, in Ga, As₂ at 1.4 Å, Ga₂ at 2.9 Å", "SnF₄ ends, before relaxing and in one cell of its face, in F, SnF₂ at 1.9 Å", "Ga₂AsP's indices are on its ordered cell's axes, and its (001) is the (100) face of its parent zincblende"], "other_endings": ["in the same DFT with Ga₂AsP ending in Ga, P₂ at 1.3 Å, Ga₂ at 2.7 Å, which ranks 0.01 J/m² behind: valence offset −5.98 eV, conduction offset −2.20 eV, dipole +1.71 eV and work of separation 0.56 J/m², with a bare ionisation energy of 5.08 eV for Ga₂AsP and F–Ga nearest across (its joined cell's furthest atom, of F, moved 0.84 Å; less sure, for charge in r²SCAN's own bands)", "another pair of endings ties with the first, in this ranking or in the potential's alone, so its values could have come first"], "bonding": "shortest distance across 2.08 Å (F–Ga, the film's atom first); contacts within 1.17 times their covalent radii and 0.7 Å of both atoms' shortest: F–Ga 6.5 per nm² at 2.08–2.09 Å", "structure": {"cell_A": [[3.912, 3.912, 0.0], [-3.912, 3.912, 0.0], [0.0, 0.0, 56.0]], "symbols": "Ga P P Ga Ga As As Ga Ga P P Ga Ga As As Ga Ga P P Ga Ga As As Ga Ga P P Ga Ga As As Ga F Sn F F F F Sn F F F F Sn F F F F Sn F F F F Sn F F F F Sn F F F F Sn F F F F Sn F F F F Sn F F F F Sn F F F", "substrate_atoms": 32, "positions_from_the_learned_potential_A": [[-0.0, 5.87, 7.44], [1.73, 1.96, 7.56], [-1.73, 1.96, 7.55], [1.95, 3.91, 8.99], [-1.96, 3.91, 8.98], [3.91, 3.91, 10.45], [-0.0, 3.91, 10.45], [0.0, 5.87, 11.87], [0.0, 1.96, 11.87], [1.96, 1.96, 13.21], [1.96, 5.87, 13.21], [1.96, 3.91, 14.55], [-1.96, 3.91, 14.55], [0.0, 0.0, 15.99], [0.0, 3.91, 15.99], [0.0, 5.87, 17.43], [0.0, 1.96, 17.43], [1.96, 1.96, 18.77], [1.96, 5.87, 18.77], [1.96, 3.91, 20.11], [-1.96, 3.91, 20.11], [0.0, 0.0, 21.55], [0.0, 3.91, 21.55], [0.0, 5.87, 23.01], [0.0, 1.96, 23.01], [-1.96, 5.87, 24.32], [-1.95, 1.95, 24.32], [1.96, 3.91, 25.7], [-1.95, 3.91, 25.7], [0.01, 7.52, 27.15], [0.01, 4.21, 27.15], [0.01, 1.95, 27.87], [1.98, 5.63, 48.56], [2.0, 5.63, 46.68], [0.04, 1.72, 46.7], [2.02, 3.67, 46.7], [2.0, 5.63, 44.78], [0.05, 7.59, 44.67], [0.05, 7.59, 42.77], [2.01, 3.68, 42.77], [0.05, 1.72, 42.77], [0.05, 7.59, 40.86], [2.01, 5.63, 40.86], [2.01, 5.63, 38.95], [0.05, 1.72, 38.95], [2.01, 3.68, 38.95], [2.01, 5.63, 37.04], [0.05, 7.59, 37.04], [0.05, 7.59, 35.13], [2.01, 3.68, 35.13], [0.05, 1.72, 35.13], [0.06, 7.63, 33.21], [1.85, 5.69, 33.13], [-1.94, 1.99, 31.25], [0.02, 1.46, 31.31], [1.5, 3.94, 30.97], [-1.51, 1.94, 29.3], [-1.93, 5.63, 48.56], [-1.92, 5.63, 46.68], [0.04, 5.64, 46.7], [-1.89, 3.67, 46.7], [-1.91, 5.63, 44.78], [0.05, 3.68, 44.67], [0.05, 3.68, 42.77], [-1.9, 3.68, 42.77], [0.05, 5.63, 42.77], [0.05, 3.68, 40.86], [-1.91, 5.63, 40.86], [-1.9, 5.63, 38.95], [0.05, 5.63, 38.95], [-1.91, 3.68, 38.95], [-1.9, 5.63, 37.04], [0.05, 3.68, 37.04], [0.05, 3.68, 35.13], [-1.9, 3.68, 35.13], [0.05, 5.63, 35.13], [0.04, 3.61, 33.21], [-1.78, 5.72, 33.12], [1.96, 1.99, 31.24], [0.02, 6.3, 30.79], [-1.47, 3.94, 30.99], [1.55, 1.93, 29.29]], "relaxed_positions_A": [[-0.0, 5.87, 7.44], [1.73, 1.96, 7.56], [-1.73, 1.96, 7.55], [1.95, 3.91, 8.99], [-1.96, 3.91, 8.98], [3.91, 3.91, 10.45], [-0.0, 3.91, 10.45], [0.0, 5.87, 11.87], [0.0, 1.96, 11.87], [1.96, 1.96, 13.21], [1.96, 5.87, 13.21], [1.96, 3.91, 14.55], [-1.96, 3.91, 14.55], [0.0, 0.0, 15.99], [0.0, 3.91, 15.99], [0.0, 5.87, 17.43], [0.0, 1.96, 17.43], [1.96, 1.96, 18.77], [1.96, 5.87, 18.77], [1.96, 3.91, 20.11], [-1.96, 3.91, 20.11], [0.0, 0.0, 21.55], [0.0, 3.91, 21.55], [0.0, 5.87, 23.01], [0.0, 1.96, 22.99], [-1.97, 5.86, 24.33], [-1.93, 1.95, 24.33], [1.96, 3.91, 25.7], [-1.95, 3.91, 25.7], [0.0, 7.51, 27.16], [0.0, 4.21, 27.17], [0.01, 1.95, 27.88], [1.97, 5.63, 48.56], [1.98, 5.63, 46.67], [0.03, 1.73, 46.69], [2.01, 3.67, 46.69], [1.99, 5.64, 44.77], [0.04, 7.59, 44.66], [0.04, 7.59, 42.76], [2.0, 3.68, 42.76], [0.04, 1.72, 42.76], [0.04, 7.59, 40.85], [1.99, 5.64, 40.85], [2.0, 5.64, 38.94], [0.04, 1.72, 38.94], [1.99, 3.68, 38.94], [2.0, 5.64, 37.03], [0.04, 7.59, 37.04], [0.04, 7.59, 35.13], [2.0, 3.68, 35.12], [0.04, 1.72, 35.12], [0.05, 7.63, 33.22], [1.87, 5.7, 33.14], [-1.94, 2.0, 31.24], [0.01, 1.46, 31.33], [1.48, 3.95, 31.0], [-1.53, 1.93, 29.29], [-1.94, 5.63, 48.56], [-1.93, 5.63, 46.67], [0.03, 5.64, 46.69], [-1.91, 3.67, 46.69], [-1.92, 5.64, 44.77], [0.04, 3.68, 44.66], [0.04, 3.68, 42.76], [-1.92, 3.68, 42.76], [0.04, 5.64, 42.76], [0.04, 3.68, 40.85], [-1.92, 5.64, 40.85], [-1.92, 5.64, 38.94], [0.04, 5.64, 38.94], [-1.92, 3.68, 38.94], [-1.92, 5.64, 37.03], [0.04, 3.68, 37.04], [0.04, 3.68, 35.13], [-1.92, 3.68, 35.12], [0.04, 5.64, 35.12], [0.03, 3.62, 33.22], [-1.8, 5.73, 33.13], [1.97, 2.0, 31.23], [0.01, 6.34, 30.8], [-1.45, 3.95, 31.02], [1.55, 1.92, 29.28]], "largest_force_eV_per_A": 0.012}, "notes_on_the_results": {"known_limit": "Our DFT code often warns that a k-mesh, which is shifted off Γ, lacks the crystal's symmetry. For 107 bulk crystals with that warning, the HSE06 gaps were within 0.1 eV of VASP's. Its effect on the slabs is untested. ", "warnings": ["Ga₂AsP's bare levels, and so the dipole, are those of its partly filled plane, and may be far from a real surface's. So may the line-up, where the crystals hardly bond.", "In the slab of SnF₄, the elements' potentials have shifted from the bulk's by amounts that differ by 0.57 eV, and their mean places its edges.", "In r²SCAN's narrower gaps the two crystals' bands overlap, so charge that passes between them may make the offsets too small."]}, "run_times": ["structure search with the learned potential PET-MAD and D3 (82 atoms): 284 s on 16 vCPUs (AMD EPYC).", "r²SCAN+rVV10 potentials and edges of a bulk crystal in our DFT code, 2 runs (4 to 5 atoms): 5 to 7 s each on 16 vCPUs (AMD EPYC, Intel Xeon).", "HSE06 band edges of a bulk crystal in our DFT code, 2 runs (4 to 5 atoms): 6 s each on 16 vCPUs (AMD EPYC).", "r²SCAN+rVV10 relaxation of a slab in our DFT code, 5 runs (32 to 82 atoms): 43 to 362 s each on 16 vCPUs (AMD EPYC, Intel Xeon).", "r²SCAN+rVV10 single point of a slab in our DFT code, 5 runs (32 to 82 atoms): 16 to 75 s each on 16 vCPUs (AMD EPYC)."]}